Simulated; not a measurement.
{"formula": "Ca3AgIn3Sn2", "space_group": "P-62m", "property": "orbital make-up of the electronic states", "method": {"name": "r²SCAN, with Löwdin's projections of the states", "program": "our DFT code", "known_error": "In our tests on 61 crystals, our DFT code and VASP agreed within 0.05 eV on a centre and 1 point on a share nine times in ten, but another choice of orbitals often changes a share by 10 to 60% of itself, and typically moves a centre by 0.1 eV, or by 0.3 for an early metal's d and 0.7 for a metal's p."}, "notes": ["Our DFT code projects the states on free atoms' orbitals, made orthogonal by Löwdin's method, and our own script averages over energy, so counts and shares are approximate.", "A shell's centre is the mean energy of the middle 80% of its filled states, over all its element's atoms, and its marks are the means around their 10% and 90% points. Its count includes its share of the bonds, so a formally empty shell has one too.", "Energies are from the Fermi level, and states are counted down to −12 eV, or −17 for In 5s, In 5p, Sn 5s and Sn 5p. A shell may have gaps between its marks, so its centre is a mean and needn't be a level. Weight in a distant band can pull a mark far out, and the centre too.", "Densities of states are of both spins, and are converged to about 5%, except beside narrow peaks and in dips. Those at the Fermi level are averaged over about 0.1 eV, so beside a steep edge they take in its tail.", "The rest of the states lies in shells that aren't named, such as most elements' outer s, or in no orbital, as between the atoms. Most metals' empty p shells aren't projected on, so their neighbours' counts and shares take in part of that weight.", "The empty d shell of Ca is projected on for the shares, and not for the counts.", "The d shell of Ca is wide enough to take in part of the neighbours' states, so its weight at the Fermi level can be too high.", "These states are calculated without spin–orbit coupling, which would split In 5p and Sn 5p."], "values": {"filled_shells": {"Ag 4d": {"electrons_per_atom": 9.8, "centre_eV": -5.22, "lower_mark_eV": -5.8, "upper_mark_eV": -4.6}, "In 5s": {"electrons_per_atom": 1.3, "centre_eV": -5.61, "lower_mark_eV": -8.6, "upper_mark_eV": -1.4}, "In 5p": {"electrons_per_atom": 2.5, "centre_eV": -2.84, "lower_mark_eV": -7.2, "upper_mark_eV": -0.6}, "Sn 5s": {"electrons_per_atom": 1.5, "centre_eV": -7.44, "lower_mark_eV": -8.9, "upper_mark_eV": -3.4}, "Sn 5p": {"electrons_per_atom": 3.5, "centre_eV": -2.19, "lower_mark_eV": -5.2, "upper_mark_eV": -0.7}}, "states_at_the_fermi_level_per_eV_per_atom": 0.21, "mean_states_per_eV_per_atom_in_ranges_from_the_fermi_level": {"−1.5 to 0 eV": 0.46, "−0.3 to 0 eV": 0.25, "0 to 0.3 eV": 0.21, "0 to 1.5 eV": 0.36}, "shares_at_the_fermi_level_percent": {"In 5p": 30, "Ca 3d": 25, "Sn 5p": 22, "In 5s": 12, "Sn 5s": 3, "Ag 4d": 2, "the rest": 6}, "states_at_the_fermi_level_per_eV_per_atom_of_its_element": {"Ca 3d": 0.16, "Ag 4d": 0.04, "In 5s": 0.076, "In 5p": 0.2, "Sn 5s": 0.028, "Sn 5p": 0.21}}, "structure": {"cell": {"a": 7.67, "c": 4.628}, "sites": [["Ca", "3f", 0.4132, 0, 0], ["Ag", "1a", 0, 0, 0], ["In", "3g", 0.7617, 0, 0.5], ["Sn", "2d", "1/3", "2/3", 0.5]], "relaxed_in": "r²SCAN", "starting_structure": "a guess, made by putting other elements into a known structure and scaling its cell"}, "ground_state": {"method": "r²SCAN", "program": "our DFT code", "energy_above_hull_meV_per_atom": 2, "magnetic_order": "none"}, "notes_on_the_results": {"notes": ["Within 1.5 eV of the Fermi level the density of states, per eV and atom and averaged over about 0.1 eV, is highest (0.71) at −0.85 eV. It stays above half of that from −2.83 to −0.38 eV, which reaches beyond those 1.5 eV. Within 1.5 eV of the Fermi level it is lowest (0.20) at +0.10 eV."]}, "run_times": {"this_property": ["Our DFT code, r²SCAN single point with density of states, 2 runs (9 atoms, 288 k-points, 1,400-point k-mesh for the density of states): 23 to 27 s each on 16 vCPUs (AMD EPYC).", "Of these, the runs added for the analysis of the shells (methods run: r²SCAN) used 7.2 vCPU-minutes.", "Of these, the runs added for the analysis of the Fermi level (methods run: r²SCAN) used 6.1 vCPU-minutes.", "A calculation may also rest on runs that weren't added for it."]}}